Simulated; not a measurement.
{"film": "amorphous In–Ga–Zn oxide (In:Ga:Zn = 1:1:2)", "defect": "an added N₂ molecule", "series": "N₂ molecules in amorphous In–Ga–Zn oxide (In:Ga:Zn = 1:1:2), from site to site", "method": "Plane-wave PAW DFT in our DFT code, at the one k-point (¼, ¼, ¼) and at the film's own fixed lattice. r²SCAN found the structures, with the middle of a smooth cutoff at 330 eV in the searches and then at 540 eV. HSE06, DD-PBE0 and HISS are single points at those structures, at 510 eV. DD-PBE0 has 1/ε∞ = 0.28 of exact exchange, by the film's calculated ε∞, and HISS is a double range-separated hybrid. An even number of electrons was relaxed without spin, and then tested for a lower magnetic state in r²SCAN, but not in the hybrids. \"HSE06, relaxed\" is no single point, but has each structure converged again in HSE06. At each charge DFT relaxed starting structures about the site. Where a first round of those gave a form of the wanted sort, with an even number of electrons, a learned potential proposed more. The lowest form of that sort was taken, which needn't be the lowest in the cell. Where hops were searched, it then settled, step by step, into any lower minimum that it reaches with its charge kept, either over less than 0.2 eV or, if that minimum is no hop away, by a way no higher than its lowest hop. The film wasn't annealed about it. Only whole, neutral N₂ was searched. The first starts lay within about 3.5 Å of the chosen O, and were followed wherever they relaxed to. No dispersion correction was added, which would lower a molecule's energy in the film. Its turning and rattling are treated as harmonic vibrations, which is crude in a wide void. A hop moves the defect by over 1.5 Å, or changes which anions are bonded to each other. It keeps its charge all the way, and in r²SCAN has a barrier back of at least 0.15 eV. Ways on which the charge leaves for a band weren't aimed at, and don't count. A hop may only cross the void that it's in, and leaving that can take several times as much, so the lowest doesn't show how mobile it is. It starts beside its cell's widest void, so the barriers to leaving that are probably higher than those between narrower places. A hop's barrier is r²SCAN's highest saddle over the start, with no zero-point energy or correction for images. Where it has several, those within 0.1 eV of that one were tested too, and some lower ones, as where its prefactor is large. Its rate adds the waiting time over any of them that lengthens the wait by a quarter or more in some method. An untested one may still be the slowest. A rate is along that one way, and counts no time in any minimum but the start. A hop's end may fall further. A single hop may be undone, so these aren't the activation energies of diffusion. Climbing-image nudged elastic bands (NEBs) ran towards the likeliest neighbouring minima. A saddle was sought at each hump, and any that converged was relaxed down both sides, until saddles, or NEBs with no hump, joined the two ends, or a few rounds had run. The lowest hops found are given, with each sort of end in turn. Rates are from harmonic transition-state theory with quantum modes and no thermal expansion, times Skodje and Truhlar's tunnelling factor for a parabolic barrier. A prefactor is one saddle's rate divided by exp(−barrier/kT), so it includes the zero-point energy, which the barrier leaves out. Every method's rate has r²SCAN's prefactor, in which any other mode within 15 cm⁻¹ of zero counts as 15. The modes are the whole cell's, at the lower cutoff. Structures and charges are r²SCAN's. A way that was still unjoined after a few rounds of NEBs was dropped, unless those put it under every joined hop, in which case more were run. In, Ga and Zn count as bonded to O, F or N within 2.65, 2.35 and 2.5 Å, and to Cl within 0.35 more. Two anions are bonded within 2.1 Å, or 2.3 with Cl. A metal's count of O leaves out an added O₂. Its bond to O is broken or made if it passes that length by 0.15 Å on both sides.", "film's_making": "The film is modelled by 8 cubic, periodic and stoichiometric cells of 162 atoms, with no surface and no hydrogen of their own. A learned potential cooled each from a melt, at 30 K/ps from 1,900 to 700 K, at no pressure. Most compositions were cooled more slowly, but those like this one then tend to crystallise. r²SCAN relaxed the cells to zero pressure, though a cube keeps a shear stress of about 1 GPa, and aged them: it put a vacancy (neutral, and +2) or a proton at each O, or a hydride beside each metal atom, relaxed, undid that and relaxed again, and kept any form that was over 0.04 eV lower with no O–O or metal–metal bond. A wider search can still find lower ones. A sputtered or ALD film isn't made so, and its structure may differ.", "known_errors": "At 14 sites of seven such defects in two compositions, r²SCAN's search was repeated with about twice the starts and paths. Two, of F and Cl in an O's place, found lower starts and hadn't ended. Of the others' 14 lowest barriers, eight stayed within 0.05 eV, and six fell, by 3 to 23%, so a lower hop is often missed. Converged again in cells four times as large, in r²SCAN at the lower cutoff, 13 barriers moved by 0.06 eV (root mean square; 4% of their mean), and one of them by about 20%. Another, which moves 26 atoms, didn't converge there. At the same structures, 94 r²SCAN barriers, none of them O₂'s, differed in VASP by 0.05 eV (root mean square; 4% of their mean), and the oxide ion's by 9%. Against the RPA at the same structures, 131 barriers of F, Cl, N₂ and the oxide ion differed by 8% in r²SCAN, 4% in HSE06, 5% in DD-PBE0 and 14% in HISS (root mean squares, over their mean of 1.3 eV). These defects' prefactors weren't tested, and nor was the harmonic approximation.", "lab_check": "We know of no measured barrier or rate that is surely this defect's, so these values are unchecked.", "cell": {"atoms": "In18 Ga18 Zn36 O90", "side_Å": 12.73, "film's_density_g/cm³": 5.67}, "site": "cell 4, site 75, an O that was chosen beside its cell's widest void", "charges": [{"charge": "0", "start": {"it_is": "an N₂ molecule", "bonds": ["N–N at 1.093 Å"], "its_anions": [{"atom": "N", "its_metals_(and_how_many_O_each_has)": "none", "Bader_charge_e": -0.04}, {"atom": "N", "its_metals_(and_how_many_O_each_has)": "In at 2.57 Å (5 O)", "Bader_charge_e": -0.05}]}, "search": "12 relaxations at neighbouring places, 9 NEBs and 9 saddles, some of which may be the same", "hops": [{"hop": "N₂ moves to another place", "its_move_Å": 4.27, "saddles_on_the_way": 2, "film's_change": {"furthest_move": "N by 4.32 Å", "move_over_0.5_Å": "2 N and 1 Zn", "bonds_broken": "1 Zn–O", "bonds_made": "1 Zn–O"}, "saddle": {"its_unstable_mode_moves_most": "N", "bonds": ["N–N at 1.102 Å"], "its_anions": [{"atom": "N", "its_metals_(and_how_many_O_each_has)": "Zn at 2.13 Å (4 O)", "Bader_charge_e": -0.06}, {"atom": "N", "its_metals_(and_how_many_O_each_has)": "Zn at 2.40 Å (4 O)", "Bader_charge_e": -0.09}], "atoms_within_3.5_Å_of_the_moving_N_xyz": "N 0.00 0.00 0.00; N -1.02 0.25 -0.35; Zn 1.17 -1.34 1.61; O 0.54 2.19 0.97; O 0.64 -2.51 0.16; In -0.70 1.26 2.31; Ga 0.08 -2.28 -1.58; Zn -1.36 0.74 -2.39; O -1.36 -1.28 -2.16; O 2.60 -0.02 1.56; O 0.78 1.02 -2.83; O -2.56 0.83 1.57; O -0.02 -0.52 3.14; Ga 2.34 1.78 1.30", "imaginary_wavenumber_cm⁻¹": 55}, "end": {"it_is": "an N₂ molecule", "bonds": ["N–N at 1.099 Å"], "its_anions": [{"atom": "N", "its_metals_(and_how_many_O_each_has)": "none", "Bader_charge_e": -0.11}, {"atom": "N", "its_metals_(and_how_many_O_each_has)": "none", "Bader_charge_e": -0.02}]}, "end_over_the_start_eV": {"r²SCAN": 0.4, "HSE06": 0.46, "DD-PBE0": 0.47, "HISS": 0.49, "HSE06, relaxed": 0.47}, "barrier_eV": {"r²SCAN": 1.04, "HSE06": 1.08, "DD-PBE0": 1.07, "HISS": 1.06, "HSE06, relaxed": 1.06}, "barrier's_range_across_methods": {"eV": 0.04, "percent_of_their_mean": 4}, "zero-point_change_eV": 0.01, "rates": {"100 °C": {"prefactor_THz": 3.8, "log10_of_the_rate_per_second": {"r²SCAN": -1.4, "HSE06": -2.0, "DD-PBE0": -1.8, "HISS": -1.8, "HSE06, relaxed": -1.7}, "range_in_decades": 0.5}, "250 °C": {"prefactor_THz": 4.0, "log10_of_the_rate_per_second": {"r²SCAN": 2.6, "HSE06": 2.2, "DD-PBE0": 2.3, "HISS": 2.4, "HSE06, relaxed": 2.4}, "range_in_decades": 0.4}, "400 °C": {"prefactor_THz": 4.1, "log10_of_the_rate_per_second": {"r²SCAN": 4.8, "HSE06": 4.6, "DD-PBE0": 4.6, "HISS": 4.7, "HSE06, relaxed": 4.7}, "range_in_decades": 0.3}}}], "barriers_of_the_other_hops_that_were_found,_in_r²SCAN_at_the_lower_cutoff_eV": [1.28, 1.39, 2.96]}], "note_on_the_runs": "A run of rough relaxations has up to four, with the time of all and the steps of the longest.", "run_times": ["rough r²SCAN relaxations of a search, in our DFT code, 3 runs (164 atoms): 510 to 1,199 s each on 4 vCPUs (AMD EPYC, Intel Xeon).", "rough r²SCAN bands, with their saddles and descents, in our DFT code, 9 runs (164 atoms): 337 to 3,389 s each on 4 vCPUs (AMD EPYC, Intel Xeon).", "r²SCAN saddle search and single point, in our DFT code (164 atoms): 433 s on 8 vCPUs (Intel Xeon).", "single points in HSE06, DD-PBE0, HISS, with the search for lower states, in our DFT code, 2 runs (164 atoms): 43 s each on one H100.", "HSE06 saddle search and single point, in our DFT code (164 atoms): 44 s on one H100.", "r²SCAN relaxation and single point, in our DFT code (164 atoms): 513 s on 8 vCPUs (Intel Xeon).", "HSE06 relaxation and single point, in our DFT code (164 atoms): 30 s on one H100.", "the whole cell's rough r²SCAN force constants, by finite differences, in our DFT code, 2 runs (164 atoms): 198 to 202 s each on one H100."]}